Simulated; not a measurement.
{"series": "Pairs of an interstitial H with a defect on a site of N in wurtzite AlN, at the charge -2", "what_changes": "the partner", "about": "These values are gathered from the members' own records, and the series may have further members that aren't given here. A pair of members is compared in the methods that have both. The methods disagree on it if two put it in opposite orders, each by more than any stated margin, and it's otherwise too close to tell if one is within that margin. Signs are counted likewise. A percentage is null where the mean size is within the margin. Agreement between methods doesn't show that they're right.", "quantities": [{"quantity": "the relaxation volume with the Fermi level tied to the valence band's edge, in Å³", "methods_and_checks": ["Plane-wave PAW DFT, from supercells' stresses, with each method on its own lattice. Against measurements, and as a share of their mean size, HSE06 missed the volumes of 12 dopants in Si, Ge, GaAs and diamond by 20% on average, the pressure shifts of 16 levels in Si, Ge, GaAs and InP by 19%, and the traceless dipoles of 6 defects in Si and diamond by 26%, with every clear sign right. Most of those levels' shifts are largely the band's own. No other host was checked, and so no oxide or nitride."], "members": [{"member": "C on a site of N", "note": "In the search this pair lay above its separated parts at every Fermi level, so it isn't bound, and would last only while they can't move.", "HSE06": 8.8, "DD-r²SCAN": 8.8, "r²SCAN": 8.6}, {"member": "a vacancy of N", "HSE06": 4.5, "DD-r²SCAN": 4.7, "r²SCAN": 4.4}], "agreement": {"margin": 0.7, "all methods": {"on_each_member's_sign": {"agree": 2, "disagree": 0}, "on_each_pair's_order": {"agree": 1, "disagree": 0}}, "DD-r²SCAN against HSE06": {"on_each_member's_sign": {"agree": 2, "disagree": 0}, "on_each_pair's_order": {"agree": 1, "disagree": 0}, "mean_difference": 0.1, "mean_absolute_difference_as_percent_of_the_mean_size": 1.5, "mean_absolute_difference_in_changes_between_members_as_percent_of_their_mean_size": 4.7}, "r²SCAN against HSE06": {"on_each_member's_sign": {"agree": 2, "disagree": 0}, "on_each_pair's_order": {"agree": 1, "disagree": 0}, "mean_difference": -0.15, "mean_absolute_difference_as_percent_of_the_mean_size": 2.3, "mean_absolute_difference_in_changes_between_members_as_percent_of_their_mean_size": 2.3}}}]}